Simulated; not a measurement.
{"series": "Thermal ALD from Ti(CH3)2Cp2 and Si2H6", "what_changes": "the film or its face", "about": "These values are gathered from the members' own records, and the series may have further members that aren't given here. A pair of members is compared in the methods that have both. The methods disagree on it if two put it in opposite orders, each by more than any stated margin, and it's otherwise too close to tell if one is within that margin. Signs are counted likewise. A percentage is null where the mean size is within the margin. Agreement between methods doesn't show that they're right.", "quantities": [{"quantity": "the lowest temperature at which one dose of the precursor by itself leaves a C atom a nm² in broken ligands, in K", "methods_and_checks": ["Our own mean-field simulations of thermal ALD on one face of the film, every 25 °C from 50 to 650 °C, with rate constants from plane-wave DFT: rev-vdW-DF2's structures and vibrations, and each functional's single points. Doses are 10 Pa of the precursor for 2 s and 100 Pa of each co-reactant for 10 s. optB88-vdW is close kin to rev-vdW-DF2, and RPBE has no dispersion, which can give a molecule a false barrier to landing. The model has only the film's own surface and buries free carbon only where a quantity says so, so it can miss the decomposition that ends a real window. It assumes that by-products never return, so that an uphill cycle can run, that a dose of Si or B limits itself, and that just one layer of a compound film can react in a cycle, and mixes freely. It also assumes that H and a co-reactant's own species don't crowd the precursor's, though in DFT's layers they do. Many windows rest on that, so a note gives rev-vdW-DF2's value with shared crowding where it differs. Each cycle has its own list of steps, whose choice can change a carbon-bearing precursor's growth hundreds of times, and decide whether there is any. A full layer can jam, since a step's products need their whole size in it, which can give a false lack of growth. Growth can be very sensitive to those sizes: making one residue 7% smaller cut one cycle's a hundredfold, and giving fragments that differ only in H their own sizes, in place of one, moved some onsets by over 200 K, in several functionals alike. Growth counts as the film's where it's near its composition, the precursor doesn't go on depositing with its residues, and no one foreign solid stays favoured, with over one atom a nm² of its foreign elements on the face, through all the doses (in unlimited growth, the precursor's) of the last cycle, or of most of the last ones where they swing. One usually is after some dose, so a real film may be impure. Growth doesn't count as self-limited where a longer dose of the precursor, or of a co-reactant with Al or Zn, was found to raise the deposit steeply, to several layers. All four functionals put every checked deposition from a halide, a carbonyl or RuO4 too far uphill, by about half of its enthalpy's mean size, so a lack of growth, or etching, may be false even where they agree. This model missed our pass mark against published processes (70% of each outcome right, and temperatures within 50 K, better than guessing their median and 75% in order). So did an earlier version, whose cases guided its changes. It ran at its own doses, on flat faces, and is fitted to no case, but wasn't built blind to any. Growth counted, self-limited or not, at any temperature that the paper tried, unless one foreign solid stayed favoured. The figures are rev-vdW-DF2's. Its new cases are too few for a pass. Of 6 processes that grew the metal, it grew it in 3, but all of those are just old cases with one more dose. In 6 that grew an oxide or a nitride, it grew no metal, but nothing else either. For 7 precursors, its temperatures of decomposition were a mean 219 K from the published ones (42% of the absolute temperature; +162 K with its sign), or 120 K (23%; +40 K) if their carbon can become graphite, against 85 K for guessing their median. Many of the published ones are only upper bounds, and one is disputed. On the old cases, which are no test of the changes, it grew the metal in 19 of the 24 that did (RPBE in 4, and rev-vdW-DF2 in 2 if every adsorbate crowds every other), and wrongly in 3 of the 11 that didn't. It was off by 78 K (16%; +58 K) in 18 lowest reported temperatures of growth, against 47 K for guessing, and by 267 K (50%; +255 K) in 8 of decomposition, or 126 K (24%; +37 K) with graphite, against 86 K. Temperatures outside 50 to 650 °C count as those ends, and without graphite 9 of the 15 precursors didn't decompose below 650 °C. Most of the processes that grew the metal burn the ligands of Ru, Rh or Ir, and none confirms the model's growth from a chloride, or of a silicide or an aluminide. The model also missed our pass mark on published processes for Co, Cu, Ni, Pt, W and four nitrides, with no silicide or aluminide among them. They were listed beforehand, but the model was then changed after runs on closely related cycles, and a few weren't calculated. In rev-vdW-DF2 it grew the metal in 13 of 15 that did (7 if every adsorbate crowds every other, and 4 in RPBE), though two of those were only a Cu precursor's own decomposition. The count stayed at 13 until more of nitrogen's steps were added, which made it 14, but that came after these results had been seen, so the gain is no test. It grew the metal in just 2 of 12 more that had been set aside as poorer tests. It grew a conducting nitride in 2 of 10 that did, and only from 450 °C. Of 28 that gave an oxide, another nitride or nothing, it wrongly grew the conductor in 11 (4 with that crowding), and nothing in 14. With O₂ or O₃ as the only co-reactant, all 12 processes of Co, Cu, Ni and W really gave oxides, but it gave the metal in 7. It was off by a mean 122 K (23% of the absolute temperature; +89 K with its sign) in 11 lowest reported temperatures of growth, most of all on the nitrides, against 79 K for guessing their median. In 11 temperatures of decomposition, many only bounds and none on Cu or Ni, it was off by 264 K (51%; +264 K), or 135 K (26%; +84 K) with graphite, against 66 K. Those figures count as 650 °C the 2 that didn't grow below that, and the 7 that didn't decompose (1 with graphite)."], "members": [{"member": "C49-TiSi₂(021)", "note": "None up to 923 K in RPBE. Perhaps lower in rev-vdW-DF2, r²SCAN+rVV10 and optB88-vdW. The precursor's carbon has no sink in the model's main runs, so any that stays shuts the face, and limits the growth by assumption. A lack of deposition by the precursor alone, or a window's upper end, is therefore no sign that it's stable. In the other limit, if its carbon can also become graphite with no barrier, which may be too easy, the precursor alone first goes on depositing at 500 °C in rev-vdW-DF2. Only bare C atoms and chains become graphite, so any other fragments can jam the face, and delay that by over 100 K.", "rev-vdW-DF2": 323.0, "r²SCAN+rVV10": 323.0, "optB88-vdW": 323.0}, {"member": "C54-TiSi₂(111)", "note": "None up to 923 K in RPBE. Perhaps lower in rev-vdW-DF2, r²SCAN+rVV10 and optB88-vdW. The precursor's carbon has no sink in the model's main runs, so any that stays shuts the face, and limits the growth by assumption. A lack of deposition by the precursor alone, or a window's upper end, is therefore no sign that it's stable. In the other limit, if its carbon can also become graphite with no barrier, which may be too easy, the precursor alone first goes on depositing at 475 °C in rev-vdW-DF2. Only bare C atoms and chains become graphite, so any other fragments can jam the face, and delay that by over 100 K.", "rev-vdW-DF2": 323.0, "r²SCAN+rVV10": 323.0, "optB88-vdW": 323.0}, {"member": "C54-TiSi₂(131)", "note": "Perhaps lower in rev-vdW-DF2, r²SCAN+rVV10, optB88-vdW and RPBE. The precursor's carbon has no sink in the model's main runs, so any that stays shuts the face, and limits the growth by assumption. A lack of deposition by the precursor alone, or a window's upper end, is therefore no sign that it's stable. In the other limit, if its carbon can also become graphite with no barrier, which may be too easy, the precursor alone first goes on depositing at 375 °C in rev-vdW-DF2. Only bare C atoms and chains become graphite, so any other fragments can jam the face, and delay that by over 100 K.", "rev-vdW-DF2": 323.0, "r²SCAN+rVV10": 323.0, "optB88-vdW": 323.0, "RPBE": 323.0}, {"member": "TiSi(210)", "note": "None up to 923 K in RPBE. Perhaps lower in rev-vdW-DF2. With shared crowding, 373 K. Any metal from the precursor by itself grows at this compound face's rates, though it would soon cover the face, so such growth may be false. The precursor's carbon has no sink in the model's main runs, so any that stays shuts the face, and limits the growth by assumption. A lack of deposition by the precursor alone, or a window's upper end, is therefore no sign that it's stable. In the other limit, if its carbon can also become graphite with no barrier, which may be too easy, the precursor alone first goes on depositing at 325 °C in rev-vdW-DF2. Only bare C atoms and chains become graphite, so any other fragments can jam the face, and delay that by over 100 K.", "rev-vdW-DF2": 323.0, "r²SCAN+rVV10": 373.0, "optB88-vdW": 348.0}, {"member": "Ti₅Si₃(0001)", "note": "None up to 923 K in RPBE. Perhaps lower in rev-vdW-DF2, r²SCAN+rVV10 and optB88-vdW. With shared crowding, 348 K. The precursor's carbon has no sink in the model's main runs, so any that stays shuts the face, and limits the growth by assumption. A lack of deposition by the precursor alone, or a window's upper end, is therefore no sign that it's stable. In the other limit, if its carbon can also become graphite with no barrier, which may be too easy, the precursor alone still stops up to 650 °C in rev-vdW-DF2. Other residues, or fragments that don't reach bare C, can still shut the face, so that is no sign of stability either.", "rev-vdW-DF2": 323.0, "r²SCAN+rVV10": 323.0, "optB88-vdW": 323.0}], "agreement": {"margin": 25.0, "all methods but RPBE": {"on_each_member's_sign": {"agree": 5, "disagree": 0}, "on_each_pair's_order": {"agree": 0, "disagree": 0, "too_close_to_tell": 10}}, "all methods": {"on_each_member's_sign": {"agree": 5, "disagree": 0}, "on_each_pair's_order": {"agree": 0, "disagree": 0, "too_close_to_tell": 10}}, "r²SCAN+rVV10 against rev-vdW-DF2": {"on_each_member's_sign": {"agree": 5, "disagree": 0}, "on_each_pair's_order": {"agree": 0, "disagree": 0, "too_close_to_tell": 10}, "mean_difference": 10.0, "mean_absolute_difference_as_percent_of_the_mean_size": 3.1, "mean_absolute_difference_in_changes_between_members_as_percent_of_their_mean_size": null}, "optB88-vdW against rev-vdW-DF2": {"on_each_member's_sign": {"agree": 5, "disagree": 0}, "on_each_pair's_order": {"agree": 0, "disagree": 0, "too_close_to_tell": 10}, "mean_difference": 5.0, "mean_absolute_difference_as_percent_of_the_mean_size": 1.5, "mean_absolute_difference_in_changes_between_members_as_percent_of_their_mean_size": null}}}, {"quantity": "the lowest temperature at which the precursor by itself goes on depositing if its carbon can also become graphite with no barrier, in K", "methods_and_checks": ["Our own mean-field simulations of thermal ALD on one face of the film, every 25 °C from 50 to 650 °C, with rate constants from plane-wave DFT: rev-vdW-DF2's structures and vibrations, and each functional's single points. Doses are 10 Pa of the precursor for 2 s and 100 Pa of each co-reactant for 10 s. optB88-vdW is close kin to rev-vdW-DF2, and RPBE has no dispersion, which can give a molecule a false barrier to landing. The model has only the film's own surface and buries free carbon only where a quantity says so, so it can miss the decomposition that ends a real window. It assumes that by-products never return, so that an uphill cycle can run, that a dose of Si or B limits itself, and that just one layer of a compound film can react in a cycle, and mixes freely. It also assumes that H and a co-reactant's own species don't crowd the precursor's, though in DFT's layers they do. Many windows rest on that, so a note gives rev-vdW-DF2's value with shared crowding where it differs. Each cycle has its own list of steps, whose choice can change a carbon-bearing precursor's growth hundreds of times, and decide whether there is any. A full layer can jam, since a step's products need their whole size in it, which can give a false lack of growth. Growth can be very sensitive to those sizes: making one residue 7% smaller cut one cycle's a hundredfold, and giving fragments that differ only in H their own sizes, in place of one, moved some onsets by over 200 K, in several functionals alike. Growth counts as the film's where it's near its composition, the precursor doesn't go on depositing with its residues, and no one foreign solid stays favoured, with over one atom a nm² of its foreign elements on the face, through all the doses (in unlimited growth, the precursor's) of the last cycle, or of most of the last ones where they swing. One usually is after some dose, so a real film may be impure. Growth doesn't count as self-limited where a longer dose of the precursor, or of a co-reactant with Al or Zn, was found to raise the deposit steeply, to several layers. All four functionals put every checked deposition from a halide, a carbonyl or RuO4 too far uphill, by about half of its enthalpy's mean size, so a lack of growth, or etching, may be false even where they agree. This model missed our pass mark against published processes (70% of each outcome right, and temperatures within 50 K, better than guessing their median and 75% in order). So did an earlier version, whose cases guided its changes. It ran at its own doses, on flat faces, and is fitted to no case, but wasn't built blind to any. Growth counted, self-limited or not, at any temperature that the paper tried, unless one foreign solid stayed favoured. The figures are rev-vdW-DF2's. Its new cases are too few for a pass. Of 6 processes that grew the metal, it grew it in 3, but all of those are just old cases with one more dose. In 6 that grew an oxide or a nitride, it grew no metal, but nothing else either. For 7 precursors, its temperatures of decomposition were a mean 219 K from the published ones (42% of the absolute temperature; +162 K with its sign), or 120 K (23%; +40 K) if their carbon can become graphite, against 85 K for guessing their median. Many of the published ones are only upper bounds, and one is disputed. On the old cases, which are no test of the changes, it grew the metal in 19 of the 24 that did (RPBE in 4, and rev-vdW-DF2 in 2 if every adsorbate crowds every other), and wrongly in 3 of the 11 that didn't. It was off by 78 K (16%; +58 K) in 18 lowest reported temperatures of growth, against 47 K for guessing, and by 267 K (50%; +255 K) in 8 of decomposition, or 126 K (24%; +37 K) with graphite, against 86 K. Temperatures outside 50 to 650 °C count as those ends, and without graphite 9 of the 15 precursors didn't decompose below 650 °C. Most of the processes that grew the metal burn the ligands of Ru, Rh or Ir, and none confirms the model's growth from a chloride, or of a silicide or an aluminide. The model also missed our pass mark on published processes for Co, Cu, Ni, Pt, W and four nitrides, with no silicide or aluminide among them. They were listed beforehand, but the model was then changed after runs on closely related cycles, and a few weren't calculated. In rev-vdW-DF2 it grew the metal in 13 of 15 that did (7 if every adsorbate crowds every other, and 4 in RPBE), though two of those were only a Cu precursor's own decomposition. The count stayed at 13 until more of nitrogen's steps were added, which made it 14, but that came after these results had been seen, so the gain is no test. It grew the metal in just 2 of 12 more that had been set aside as poorer tests. It grew a conducting nitride in 2 of 10 that did, and only from 450 °C. Of 28 that gave an oxide, another nitride or nothing, it wrongly grew the conductor in 11 (4 with that crowding), and nothing in 14. With O₂ or O₃ as the only co-reactant, all 12 processes of Co, Cu, Ni and W really gave oxides, but it gave the metal in 7. It was off by a mean 122 K (23% of the absolute temperature; +89 K with its sign) in 11 lowest reported temperatures of growth, most of all on the nitrides, against 79 K for guessing their median. In 11 temperatures of decomposition, many only bounds and none on Cu or Ni, it was off by 264 K (51%; +264 K), or 135 K (26%; +84 K) with graphite, against 66 K. Those figures count as 650 °C the 2 that didn't grow below that, and the 7 that didn't decompose (1 with graphite)."], "members": [{"member": "C49-TiSi₂(021)", "note": "No temperature can be given in RPBE. With shared crowding, none. The precursor's carbon has no sink in the model's main runs, so any that stays shuts the face, and limits the growth by assumption. A lack of deposition by the precursor alone, or a window's upper end, is therefore no sign that it's stable. In the other limit, if its carbon can also become graphite with no barrier, which may be too easy, the precursor alone first goes on depositing at 500 °C in rev-vdW-DF2. Only bare C atoms and chains become graphite, so any other fragments can jam the face, and delay that by over 100 K.", "rev-vdW-DF2": 773.0, "r²SCAN+rVV10": 798.0, "optB88-vdW": 748.0}, {"member": "C54-TiSi₂(111)", "note": "No temperature can be given in RPBE. The precursor's carbon has no sink in the model's main runs, so any that stays shuts the face, and limits the growth by assumption. A lack of deposition by the precursor alone, or a window's upper end, is therefore no sign that it's stable. In the other limit, if its carbon can also become graphite with no barrier, which may be too easy, the precursor alone first goes on depositing at 475 °C in rev-vdW-DF2. Only bare C atoms and chains become graphite, so any other fragments can jam the face, and delay that by over 100 K.", "rev-vdW-DF2": 748.0, "r²SCAN+rVV10": 748.0, "optB88-vdW": 723.0}, {"member": "C54-TiSi₂(131)", "note": "The precursor's carbon has no sink in the model's main runs, so any that stays shuts the face, and limits the growth by assumption. A lack of deposition by the precursor alone, or a window's upper end, is therefore no sign that it's stable. In the other limit, if its carbon can also become graphite with no barrier, which may be too easy, the precursor alone first goes on depositing at 375 °C in rev-vdW-DF2. Only bare C atoms and chains become graphite, so any other fragments can jam the face, and delay that by over 100 K.", "rev-vdW-DF2": 648.0, "r²SCAN+rVV10": 673.0, "optB88-vdW": 623.0, "RPBE": 773.0}, {"member": "TiSi(210)", "note": "No temperature can be given in RPBE. Any metal from the precursor by itself grows at this compound face's rates, though it would soon cover the face, so such growth may be false. The precursor's carbon has no sink in the model's main runs, so any that stays shuts the face, and limits the growth by assumption. A lack of deposition by the precursor alone, or a window's upper end, is therefore no sign that it's stable. In the other limit, if its carbon can also become graphite with no barrier, which may be too easy, the precursor alone first goes on depositing at 325 °C in rev-vdW-DF2. Only bare C atoms and chains become graphite, so any other fragments can jam the face, and delay that by over 100 K.", "rev-vdW-DF2": 598.0, "r²SCAN+rVV10": 623.0, "optB88-vdW": 598.0}, {"member": "Ti₅Si₃(0001)", "note": "No temperature can be given in rev-vdW-DF2, r²SCAN+rVV10, optB88-vdW and RPBE. The precursor's carbon has no sink in the model's main runs, so any that stays shuts the face, and limits the growth by assumption. A lack of deposition by the precursor alone, or a window's upper end, is therefore no sign that it's stable. In the other limit, if its carbon can also become graphite with no barrier, which may be too easy, the precursor alone still stops up to 650 °C in rev-vdW-DF2. Other residues, or fragments that don't reach bare C, can still shut the face, so that is no sign of stability either."}], "agreement": {"margin": 25.0, "all methods but RPBE": {"on_each_member's_sign": {"agree": 4, "disagree": 0}, "on_each_pair's_order": {"agree": 4, "disagree": 0, "too_close_to_tell": 2}}, "all methods": {"on_each_member's_sign": {"agree": 4, "disagree": 0}, "on_each_pair's_order": {"agree": 4, "disagree": 0, "too_close_to_tell": 2}}, "r²SCAN+rVV10 against rev-vdW-DF2": {"on_each_member's_sign": {"agree": 4, "disagree": 0}, "on_each_pair's_order": {"agree": 5, "disagree": 0, "too_close_to_tell": 1}, "mean_difference": 18.8, "mean_absolute_difference_as_percent_of_the_mean_size": 2.7, "mean_absolute_difference_in_changes_between_members_as_percent_of_their_mean_size": 12.0}, "optB88-vdW against rev-vdW-DF2": {"on_each_member's_sign": {"agree": 4, "disagree": 0}, "on_each_pair's_order": {"agree": 4, "disagree": 0, "too_close_to_tell": 2}, "mean_difference": -18.8, "mean_absolute_difference_as_percent_of_the_mean_size": 2.7, "mean_absolute_difference_in_changes_between_members_as_percent_of_their_mean_size": 12.0}}}, {"quantity": "the width of the film's window of self-limited growth up to 400 °C, in K (25 for each temperature in it)", "methods_and_checks": ["Our own mean-field simulations of thermal ALD on one face of the film, every 25 °C from 50 to 650 °C, with rate constants from plane-wave DFT: rev-vdW-DF2's structures and vibrations, and each functional's single points. Doses are 10 Pa of the precursor for 2 s and 100 Pa of each co-reactant for 10 s. optB88-vdW is close kin to rev-vdW-DF2, and RPBE has no dispersion, which can give a molecule a false barrier to landing. The model has only the film's own surface and buries free carbon only where a quantity says so, so it can miss the decomposition that ends a real window. It assumes that by-products never return, so that an uphill cycle can run, that a dose of Si or B limits itself, and that just one layer of a compound film can react in a cycle, and mixes freely. It also assumes that H and a co-reactant's own species don't crowd the precursor's, though in DFT's layers they do. Many windows rest on that, so a note gives rev-vdW-DF2's value with shared crowding where it differs. Each cycle has its own list of steps, whose choice can change a carbon-bearing precursor's growth hundreds of times, and decide whether there is any. A full layer can jam, since a step's products need their whole size in it, which can give a false lack of growth. Growth can be very sensitive to those sizes: making one residue 7% smaller cut one cycle's a hundredfold, and giving fragments that differ only in H their own sizes, in place of one, moved some onsets by over 200 K, in several functionals alike. Growth counts as the film's where it's near its composition, the precursor doesn't go on depositing with its residues, and no one foreign solid stays favoured, with over one atom a nm² of its foreign elements on the face, through all the doses (in unlimited growth, the precursor's) of the last cycle, or of most of the last ones where they swing. One usually is after some dose, so a real film may be impure. Growth doesn't count as self-limited where a longer dose of the precursor, or of a co-reactant with Al or Zn, was found to raise the deposit steeply, to several layers. All four functionals put every checked deposition from a halide, a carbonyl or RuO4 too far uphill, by about half of its enthalpy's mean size, so a lack of growth, or etching, may be false even where they agree. This model missed our pass mark against published processes (70% of each outcome right, and temperatures within 50 K, better than guessing their median and 75% in order). So did an earlier version, whose cases guided its changes. It ran at its own doses, on flat faces, and is fitted to no case, but wasn't built blind to any. Growth counted, self-limited or not, at any temperature that the paper tried, unless one foreign solid stayed favoured. The figures are rev-vdW-DF2's. Its new cases are too few for a pass. Of 6 processes that grew the metal, it grew it in 3, but all of those are just old cases with one more dose. In 6 that grew an oxide or a nitride, it grew no metal, but nothing else either. For 7 precursors, its temperatures of decomposition were a mean 219 K from the published ones (42% of the absolute temperature; +162 K with its sign), or 120 K (23%; +40 K) if their carbon can become graphite, against 85 K for guessing their median. Many of the published ones are only upper bounds, and one is disputed. On the old cases, which are no test of the changes, it grew the metal in 19 of the 24 that did (RPBE in 4, and rev-vdW-DF2 in 2 if every adsorbate crowds every other), and wrongly in 3 of the 11 that didn't. It was off by 78 K (16%; +58 K) in 18 lowest reported temperatures of growth, against 47 K for guessing, and by 267 K (50%; +255 K) in 8 of decomposition, or 126 K (24%; +37 K) with graphite, against 86 K. Temperatures outside 50 to 650 °C count as those ends, and without graphite 9 of the 15 precursors didn't decompose below 650 °C. Most of the processes that grew the metal burn the ligands of Ru, Rh or Ir, and none confirms the model's growth from a chloride, or of a silicide or an aluminide. The model also missed our pass mark on published processes for Co, Cu, Ni, Pt, W and four nitrides, with no silicide or aluminide among them. They were listed beforehand, but the model was then changed after runs on closely related cycles, and a few weren't calculated. In rev-vdW-DF2 it grew the metal in 13 of 15 that did (7 if every adsorbate crowds every other, and 4 in RPBE), though two of those were only a Cu precursor's own decomposition. The count stayed at 13 until more of nitrogen's steps were added, which made it 14, but that came after these results had been seen, so the gain is no test. It grew the metal in just 2 of 12 more that had been set aside as poorer tests. It grew a conducting nitride in 2 of 10 that did, and only from 450 °C. Of 28 that gave an oxide, another nitride or nothing, it wrongly grew the conductor in 11 (4 with that crowding), and nothing in 14. With O₂ or O₃ as the only co-reactant, all 12 processes of Co, Cu, Ni and W really gave oxides, but it gave the metal in 7. It was off by a mean 122 K (23% of the absolute temperature; +89 K with its sign) in 11 lowest reported temperatures of growth, most of all on the nitrides, against 79 K for guessing their median. In 11 temperatures of decomposition, many only bounds and none on Cu or Ni, it was off by 264 K (51%; +264 K), or 135 K (26%; +84 K) with graphite, against 66 K. Those figures count as 650 °C the 2 that didn't grow below that, and the 7 that didn't decompose (1 with graphite)."], "members": [{"member": "C49-TiSi₂(021)", "note": "The precursor's carbon has no sink in the model's main runs, so any that stays shuts the face, and limits the growth by assumption. A lack of deposition by the precursor alone, or a window's upper end, is therefore no sign that it's stable. In the other limit, if its carbon can also become graphite with no barrier, which may be too easy, the precursor alone first goes on depositing at 500 °C in rev-vdW-DF2. Only bare C atoms and chains become graphite, so any other fragments can jam the face, and delay that by over 100 K.", "rev-vdW-DF2": 0.0, "r²SCAN+rVV10": 0.0, "optB88-vdW": 0.0, "RPBE": 0.0}, {"member": "C54-TiSi₂(111)", "note": "The precursor's carbon has no sink in the model's main runs, so any that stays shuts the face, and limits the growth by assumption. A lack of deposition by the precursor alone, or a window's upper end, is therefore no sign that it's stable. In the other limit, if its carbon can also become graphite with no barrier, which may be too easy, the precursor alone first goes on depositing at 475 °C in rev-vdW-DF2. Only bare C atoms and chains become graphite, so any other fragments can jam the face, and delay that by over 100 K. Near or below the simulated amounts of Si*, DFT's layers rebuild the face or react, so their saturation is unsure, and a real face may go on reacting.", "rev-vdW-DF2": 0.0, "r²SCAN+rVV10": 0.0, "optB88-vdW": 0.0, "RPBE": 0.0}, {"member": "C54-TiSi₂(131)", "note": "The precursor's carbon has no sink in the model's main runs, so any that stays shuts the face, and limits the growth by assumption. A lack of deposition by the precursor alone, or a window's upper end, is therefore no sign that it's stable. In the other limit, if its carbon can also become graphite with no barrier, which may be too easy, the precursor alone first goes on depositing at 375 °C in rev-vdW-DF2. Only bare C atoms and chains become graphite, so any other fragments can jam the face, and delay that by over 100 K. Near or below the simulated amounts of Si*, DFT's layers rebuild the face or react, so their saturation is unsure, and a real face may go on reacting.", "rev-vdW-DF2": 0.0, "r²SCAN+rVV10": 0.0, "optB88-vdW": 0.0, "RPBE": 0.0}, {"member": "TiSi(210)", "note": "Any metal from the precursor by itself grows at this compound face's rates, though it would soon cover the face, so such growth may be false. The precursor's carbon has no sink in the model's main runs, so any that stays shuts the face, and limits the growth by assumption. A lack of deposition by the precursor alone, or a window's upper end, is therefore no sign that it's stable. In the other limit, if its carbon can also become graphite with no barrier, which may be too easy, the precursor alone first goes on depositing at 325 °C in rev-vdW-DF2. Only bare C atoms and chains become graphite, so any other fragments can jam the face, and delay that by over 100 K.", "rev-vdW-DF2": 0.0, "r²SCAN+rVV10": 0.0, "optB88-vdW": 0.0, "RPBE": 0.0}, {"member": "Ti₅Si₃(0001)", "note": "The precursor's carbon has no sink in the model's main runs, so any that stays shuts the face, and limits the growth by assumption. A lack of deposition by the precursor alone, or a window's upper end, is therefore no sign that it's stable. In the other limit, if its carbon can also become graphite with no barrier, which may be too easy, the precursor alone still stops up to 650 °C in rev-vdW-DF2. Other residues, or fragments that don't reach bare C, can still shut the face, so that is no sign of stability either.", "rev-vdW-DF2": 0.0, "r²SCAN+rVV10": 0.0, "optB88-vdW": 0.0, "RPBE": 0.0}], "agreement": {"margin": 25.0, "all methods but RPBE": {"on_each_member's_sign": {"agree": 0, "disagree": 0, "too_close_to_tell": 5}, "on_each_pair's_order": {"agree": 0, "disagree": 0, "too_close_to_tell": 10}}, "all methods": {"on_each_member's_sign": {"agree": 0, "disagree": 0, "too_close_to_tell": 5}, "on_each_pair's_order": {"agree": 0, "disagree": 0, "too_close_to_tell": 10}}, "r²SCAN+rVV10 against rev-vdW-DF2": {"on_each_member's_sign": {"agree": 0, "disagree": 0, "too_close_to_tell": 5}, "on_each_pair's_order": {"agree": 0, "disagree": 0, "too_close_to_tell": 10}, "mean_difference": 0.0, "mean_absolute_difference_as_percent_of_the_mean_size": null, "mean_absolute_difference_in_changes_between_members_as_percent_of_their_mean_size": null}, "optB88-vdW against rev-vdW-DF2": {"on_each_member's_sign": {"agree": 0, "disagree": 0, "too_close_to_tell": 5}, "on_each_pair's_order": {"agree": 0, "disagree": 0, "too_close_to_tell": 10}, "mean_difference": 0.0, "mean_absolute_difference_as_percent_of_the_mean_size": null, "mean_absolute_difference_in_changes_between_members_as_percent_of_their_mean_size": null}, "RPBE against rev-vdW-DF2": {"on_each_member's_sign": {"agree": 0, "disagree": 0, "too_close_to_tell": 5}, "on_each_pair's_order": {"agree": 0, "disagree": 0, "too_close_to_tell": 10}, "mean_difference": 0.0, "mean_absolute_difference_as_percent_of_the_mean_size": null, "mean_absolute_difference_in_changes_between_members_as_percent_of_their_mean_size": null}}}]}